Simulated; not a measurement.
{"formula": "Sr3BiRhO6", "space_group": "R-3c", "property": "effective masses", "method": {"name": "r²SCAN without spin–orbit coupling or phonons, as the bare bands' conductivity masses, averaged over each edge's carriers at 300 K", "program": "The DFT code and BoltzTraP2 26.3.1"}, "notes": ["A carrier's mass is the harmonic mean over directions.", "The distance to the next band is the least at one k-point, among the states within 0.1 eV of the edge.", "Spin–orbit coupling on its heavy atoms can change the masses markedly.", "Coordinates of k are in the reciprocal axes of the conventional cell.", "The remaining notes are on the crystal's structure and ground state.", "With spin–orbit coupling a gap in r²SCAN is usually too narrow, so it needn't be nearer the real one than the gap without."], "caution": "Some of these results are doubtful; see the notes after them.", "values": {"electron_mass_mₑ": 5.3, "electron_masses_by_direction_mₑ": {"in the ab plane": 5.5, "along c": 4.9}, "electron_density_of_states_mass_mₑ": 12, "effective_density_of_conduction_states_at_300_K_per_cm3": 1.1e+21, "conduction_bottom_at": "near k = (0, 0.19, 0.42)", "distance_to_the_next_conduction_band_eV": 0.0, "hole_mass_mₑ": 2.4, "hole_masses_by_direction_mₑ": {"in the ab plane": 3.8, "along c": 1.4}, "hole_density_of_states_mass_mₑ": 4.3, "effective_density_of_valence_states_at_300_K_per_cm3": 2.2e+20, "valence_top_at": "near k = (0.03, 0, 0.96)", "distance_to_the_next_valence_band_eV": 0.22}, "structure": {"cell": {"a": 9.733, "c": 11.765}, "sites": [["Sr", "18e", 0.3684, 0, 0.25], ["Bi", "6a", 0, 0, 0.25], ["Rh", "6b", 0, 0, 0], ["O", "36f", 0.0241, 0.1824, 0.3946]], "relaxed_in": "r²SCAN", "starting_structure": "a guess, made by putting other elements into another crystal's structure, and relaxing or resizing it with learned potentials"}, "ground_state": {"method": "r²SCAN", "program": "dft", "energy_above_hull_meV_per_atom": 0, "magnetic_order": "none"}, "notes_on_the_results": {"notes": ["The remaining notes are on the crystal's structure and ground state.", "Without spin–orbit coupling, a wide gap in r²SCAN of an oxide of Bi is typically within about 10% of the measured edge of absorption."], "on_the_method": {"known_error": "We have no test on bands as narrow as its electrons', whose masses depend strongly on the functional, and whose real carriers often hop as small polarons."}}, "run_times": {"this_property": ["r²SCAN single point with band energies, 6 runs (22 atoms, 32 k-points): from 8 s (bands at 28 k-points) to 42 s (bands at 320 k-points) on 16 vCPUs (AMD EPYC), summing to 2.5 min.", "r²SCAN single point with band energies (22 atoms, 32 k-points, bands at 2 k-points): 7 s on 4 vCPUs (AMD EPYC).", "BoltzTraP2, band interpolation and Boltzmann transport (22 atoms, 8 bands, 516 irreducible k-points): 12 s on 4 vCPUs (AMD EPYC).", "Together these used 41 vCPU-minutes."]}}